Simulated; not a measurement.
{"film": "amorphous In–Zn oxide (In:Zn = 1:5)", "defect": "one H in an oxygen vacancy", "series": "Single H atoms in oxygen vacancies in amorphous In–Zn oxide (In:Zn = 1:5), from site to site", "method": "Plane-wave PAW DFT in our DFT code, at the one k-point (¼, ¼, ¼) and at the film's own fixed lattice. r²SCAN found the structures, with the middle of a smooth cutoff at 330 eV in the searches and then at 540 eV. HSE06, DD-PBE0 and HISS are single points at those structures, at 510 eV. DD-PBE0 has 1/ε∞ = 0.253 of exact exchange, by the film's calculated ε∞, and HISS is a double range-separated hybrid. An even number of electrons was relaxed without spin, and then tested for a lower magnetic state in r²SCAN, but in the hybrids only at saddles with a narrow gap. \"HSE06, relaxed\" is no single point, but has each structure converged again in HSE06. At each charge DFT relaxed starting structures about the site, and for a full shell that stayed there a learned potential proposed more. The lowest form at the site was taken, which needn't be the lowest in the cell. Where hops were searched, it then settled, step by step, into any lower minimum that it reaches with its electrons kept, either over less than 0.2 eV or, if that minimum is no hop away, by a way no higher than its lowest hop. Values are for the settled form unless they say otherwise. Only forms with the H on metal were searched, and a hydroxyl beside trapped electrons may lie lower. Further electrons count as the defect's if a metal within 4.2 Å of the H has a good share of them, so their trap may be a new bond beside it. Some starts at −1 moved metals or an O by 1 to 3 Å to make room for one, and how fast such a form arises is unknown. The learned potential followed up only the first round of those starts, and only where that gave a new or lower form. A hop moves an O or H by over 1.5 Å to another site, or changes what an H is bonded to. It keeps any trapped electrons at every minimum and saddle on its way, and in r²SCAN has a barrier back of at least 0.15 eV. Its barrier is r²SCAN's highest saddle over the start, with no zero-point energy or correction for images. Where it has several, those within 0.1 eV of that one were tested too, and some lower ones, as where its prefactor is large. Its rate adds the waiting time over any of them that lengthens the wait by a quarter or more in some method. An untested one may still be the slowest. A rate is along that one way, and counts no time in any minimum but the start. A hop's end may fall further. A single hop may be undone, so these aren't the activation energies of diffusion. Climbing-image nudged elastic bands (NEBs) ran towards the likeliest neighbouring minima. A saddle was sought at each hump, and any that converged was relaxed down both sides, until saddles, or NEBs with no hump, joined the two ends, or a few rounds had run. The lowest hops found are given, with each sort of end in turn. Rates are from harmonic transition-state theory with quantum modes and no thermal expansion, times Skodje and Truhlar's tunnelling factor for a parabolic barrier. A prefactor is one saddle's rate divided by exp(−barrier/kT), so it includes the zero-point energy, which the barrier leaves out. Every method's rate has r²SCAN's prefactor, in which any other mode within 15 cm⁻¹ of zero counts as 15. The modes are the whole cell's, at the lower cutoff. Structures and charges are r²SCAN's. In, Ga and Zn count as bonded to O within 2.65, 2.35 and 2.5 Å, and to H within 2.45, 2.2 and 2.25. A bond to O is broken or made if it passes that by 0.15 Å on both sides. Coordinates are in Å from the O, the vacant site, the H or the middle of two H.", "film's_making": "The film is modelled by 6 cubic, periodic and stoichiometric cells of 150 atoms, with no surface and no hydrogen of their own. A learned potential cooled each from a melt, at 30 K/ps from 1,900 to 700 K, at no pressure. Most compositions were cooled more slowly, but those like this one then tend to crystallise. 2 more of this film's cells were dropped for beginning to crystallise. r²SCAN relaxed the cells to zero pressure, though a cube keeps a shear stress of about 1 GPa, and aged them: it put a vacancy (neutral, and +2) or a proton at each O, or a hydride beside each metal atom, relaxed, undid that and relaxed again, and kept any form that was over 0.04 eV lower with no O–O or metal–metal bond. A wider search can still find lower ones. A sputtered or ALD film isn't made so, and its structure may differ.", "known_errors": "At 34 sites r²SCAN's search was repeated with twice the effort and another seed. Of their 50 lowest barriers, 37 stayed within 0.05 eV. The rest moved by a median of 24%, and three several-fold, mostly as the defect began in another form. At the full cutoff and with opposite finite differences, 12 hops' r²SCAN prefactors moved by 0.08 of a decade (root mean square; 20%), but the harmonic approximation itself wasn't tested. Converged again in cells eight times as large, in r²SCAN at the lower cutoff, 61 barriers moved by 0.10 eV (root mean square; 12% of their mean), and most where the defect rearranges the film widely. Nine more had saddles whose filled level lay over r²SCAN's conduction edge or within 0.3 eV of it, and at least four of those ionised. Even with their electrons kept at the defect, the nine fell by 25% on average (17% in HSE06 at those structures), and two by over 75%. At the same structures, 31 r²SCAN barriers differed in VASP by 0.05 eV (root mean square; 6%). Against the RPA at the same structures, 36 barriers of defects with H were on average 12% lower in r²SCAN, and 7 to 8% in HSE06 and DD-PBE0, while HISS's scattered by 12%. For 24 of bare vacancies, the root mean square difference was 5% in HSE06 and DD-PBE0, 10% in r²SCAN and 14% in HISS.", "lab_check": "We found no measured barrier or rate that is known to be this defect's, so these values are unchecked. Models of films' anneals and transistors' drift that were built on like calculations have missed their tests against measurements.", "cell": {"atoms": "In12 Zn60 O78", "side_Å": 12.22, "film's_density_g/cm³": 5.92}, "site": "cell 6, site 99 (InZn3), an O that was chosen at random, apart from its cell's others", "charges": [{"charge": "+1", "start": {"vacant_O_site_in_the_perfect_film": {"its_metals_(and_how_many_O_each_has)": "Zn at 1.89 Å (3 O), Zn at 2.04 Å (4 O), In at 2.18 Å (5 O), Zn at 2.23 Å (5 O)", "Bader_charge_e": -1.26, "electron's_potential_energy_over_the_mean_at_O_eV": -0.09}, "hydrogen_is": "H on metal", "hydrogen": [{"nearest_O_Å": 2.537, "its_metals": "Zn at 1.61 Å (3 O), Zn at 1.73 Å (3 O)", "Bader_charge_e": -0.41}]}, "search": "95 relaxations at neighbouring places, 49 NEBs and 48 saddles", "ionising": "It can give electrons to the conduction band, as it becomes a hydroxyl. In r²SCAN the lowest such way found has its top 1.45 eV over the start. That is only an upper bound, and has no rate, since the band lies well over its true edge at this k-point.", "hops": [{"hop": "H moves among the metals", "saddles_on_the_way": 2, "at_the_highest": "a rearrangement on the way", "H_moves_Å": [1.82], "film's_change": {"furthest_move": "Zn by 1.64 Å", "move_over_0.5_Å": "4 Zn and 3 O", "bonds_broken": "4 Zn–O", "bonds_made": "1 In–O and 4 Zn–O"}, "saddle": {"its_unstable_mode_moves_most": "Zn", "hydrogen": [{"nearest_O_Å": 2.498, "its_metals": "Zn at 1.69 Å (3 O), Zn at 2.24 Å (3 O)", "Bader_charge_e": -0.46}], "atoms_within_3.5_Å_of_the_moving_H_xyz": "H 0.00 0.00 0.00; Zn 0.82 1.47 0.09; Zn 0.40 -2.16 0.41; In -2.33 0.88 0.10; O 0.13 -2.00 -1.49; O -1.02 2.50 0.02; Zn 1.82 -1.14 -1.83; O 1.27 1.55 2.00; Zn -1.95 -1.71 -1.35; O -2.08 0.22 2.12; Zn -0.52 1.24 2.77; O -0.12 -2.52 2.23; O 2.39 2.39 -0.69; O 0.70 1.90 -2.81", "imaginary_wavenumber_cm⁻¹": 114}, "end": {"hydrogen_is": "H on metal", "hydrogen": [{"nearest_O_Å": 2.443, "its_metals": "Zn at 1.80 Å (4 O), In at 1.84 Å (4 O)", "Bader_charge_e": -0.43}]}, "end_over_the_start_eV": {"r²SCAN": 0.19, "HSE06": 0.09, "DD-PBE0": 0.08, "HISS": -0.07, "HSE06, relaxed": 0.1}, "barrier_eV": {"r²SCAN": 0.46, "HSE06": 0.42, "DD-PBE0": 0.42, "HISS": 0.4, "HSE06, relaxed": 0.42}, "barrier's_range_across_methods": {"eV": 0.06, "percent_of_their_mean": 15}, "zero-point_change_eV": -0.05, "other_saddles_that_slow_it": [{"over_r²SCAN's_highest_eV": {"r²SCAN": -0.18, "HSE06": -0.12, "DD-PBE0": -0.12, "HISS": -0.07}, "imaginary_wavenumber_cm⁻¹": 136, "zero-point_change_eV": -0.03, "prefactor_THz": {"100 °C": 20.0, "250 °C": 18.0, "400 °C": 17.0}}], "rates": {"100 °C": {"prefactor_THz": 68.0, "log10_of_the_rate_per_second": {"r²SCAN": 7.6, "HSE06": 8.2, "DD-PBE0": 8.2, "HISS": 8.3, "HSE06, relaxed": 8.1}, "range_in_decades": 0.7, "H's_rate_over_D's": 1.5}, "250 °C": {"prefactor_THz": 51.0, "log10_of_the_rate_per_second": {"r²SCAN": 9.2, "HSE06": 9.6, "DD-PBE0": 9.6, "HISS": 9.6, "HSE06, relaxed": 9.6}, "range_in_decades": 0.4, "H's_rate_over_D's": 1.3}, "400 °C": {"prefactor_THz": 45.0, "log10_of_the_rate_per_second": {"r²SCAN": 10.1, "HSE06": 10.4, "DD-PBE0": 10.4, "HISS": 10.4, "HSE06, relaxed": 10.4}, "range_in_decades": 0.3, "H's_rate_over_D's": 1.2}}, "notes": ["Its rates, and H's over D's (in r²SCAN), count the other saddle given too, while the barrier and the prefactor beside them are those of r²SCAN's highest alone. A height over it is from single points at both saddles, as the search left them, with spin tested only at a narrow gap. Relaxed HSE06 takes HSE06's."]}, {"hop": "from H on metal to a hydroxyl", "saddles_on_the_way": 2, "H_moves_Å": [2.57], "film's_change": {"furthest_move": "O by 0.93 Å", "move_over_0.5_Å": "2 O and 1 Zn", "bonds_broken": "3 Zn–O", "bonds_made": "1 Zn–O"}, "saddle": {"its_unstable_mode_moves_most": "H", "hydrogen": [{"nearest_O_Å": 1.445, "next_O_Å": 2.68, "between_those_O_Å": 3.03, "nearest_O's_metals": "Zn at 2.14 Å (4 O), In at 2.15 Å (5 O), In at 2.26 Å (6 O)", "its_metals": "Zn at 1.77 Å (3 O), Zn at 1.90 Å (3 O), Zn at 2.13 Å (4 O)", "Bader_charge_e": -0.06}], "atoms_within_3.5_Å_of_the_moving_H_xyz": "H 0.00 0.00 0.00; O 1.20 -0.17 -0.78; Zn -1.02 1.39 0.40; Zn -1.29 -1.28 0.57; Zn -0.52 -0.18 -2.06; O 0.26 -2.51 0.88; O 0.37 2.67 -0.50; In 2.17 -1.50 0.76; O 2.14 0.64 1.61; In 2.20 1.66 -0.26; O -1.96 -1.51 -1.33; O -0.74 1.86 2.28; Zn 0.76 0.84 2.95; O -1.17 1.66 -2.58; O 0.69 -1.23 -3.18", "imaginary_wavenumber_cm⁻¹": 1182}, "end": {"hydrogen_is": "a hydroxyl", "hydrogen": [{"nearest_O_Å": 0.985, "next_O_Å": 2.63, "between_those_O_Å": 3.04, "nearest_O's_metals": "In at 2.18 Å (5 O), In at 2.23 Å (6 O), Zn at 2.39 Å (5 O)", "Bader_charge_e": 0.48}], "trapped_electrons": {"of_the_highest_filled_level": "Zn with 3 O has 15% (and gains 0.50 e), Zn with 3 O has 14% (and gains 0.38 e)", "closest_of_those_metals": "Zn–Zn at 2.59 Å, against 3.31 in the perfect film"}}, "end_over_the_start_eV": {"r²SCAN": 0.28, "HSE06": 0.27, "DD-PBE0": 0.29, "HISS": 0.5, "HSE06, relaxed": 0.27}, "barrier_eV": {"r²SCAN": 0.97, "HSE06": 1.07, "DD-PBE0": 1.08, "HISS": 1.32, "HSE06, relaxed": 1.06}, "barrier's_range_across_methods": {"eV": 0.36, "percent_of_their_mean": 32}, "zero-point_change_eV": -0.08, "rates": {"100 °C": {"prefactor_THz": 110.0, "log10_of_the_rate_per_second": {"r²SCAN": 0.9, "HSE06": -0.4, "DD-PBE0": -0.6, "HISS": -3.9, "HSE06, relaxed": -0.3}, "range_in_decades": 4.8, "H's_rate_over_D's": 3.5}, "250 °C": {"prefactor_THz": 38.0, "log10_of_the_rate_per_second": {"r²SCAN": 4.2, "HSE06": 3.3, "DD-PBE0": 3.1, "HISS": 0.8, "HSE06, relaxed": 3.3}, "range_in_decades": 3.4, "H's_rate_over_D's": 2.2}, "400 °C": {"prefactor_THz": 25.0, "log10_of_the_rate_per_second": {"r²SCAN": 6.1, "HSE06": 5.4, "DD-PBE0": 5.3, "HISS": 3.5, "HSE06, relaxed": 5.4}, "range_in_decades": 2.7, "H's_rate_over_D's": 1.8}}}, {"hop": "from H on metal to a hydroxyl", "saddles_on_the_way": 3, "H_moves_Å": [2.66], "film's_change": {"furthest_move": "Zn by 1.60 Å", "move_over_0.5_Å": "5 Zn, 5 O and 1 In", "bonds_broken": "1 In–O and 7 Zn–O", "bonds_made": "1 In–O and 5 Zn–O"}, "saddle": {"its_unstable_mode_moves_most": "H", "hydrogen": [{"nearest_O_Å": 1.388, "next_O_Å": 2.72, "between_those_O_Å": 2.75, "nearest_O's_metals": "Zn at 1.84 Å (3 O), Zn at 1.96 Å (4 O), Zn at 2.02 Å (4 O)", "its_metals": "Zn at 1.81 Å (3 O), Zn at 1.82 Å (3 O)", "Bader_charge_e": -0.05}], "atoms_within_3.5_Å_of_the_moving_H_xyz": "H 0.00 0.00 0.00; O 0.68 -0.38 -1.15; Zn 0.35 -0.85 1.56; Zn -1.82 -0.09 0.11; Zn 2.33 0.35 -0.74; Zn 0.40 -2.36 -0.83; O -1.99 -0.39 -1.82; Zn -0.26 0.07 -2.81; O -0.29 -2.84 1.03; O 2.33 -1.22 1.75; O -2.57 -0.97 1.67; O -3.15 1.40 -0.14", "imaginary_wavenumber_cm⁻¹": 1230}, "end": {"hydrogen_is": "a hydroxyl", "hydrogen": [{"nearest_O_Å": 0.989, "next_O_Å": 2.47, "between_those_O_Å": 2.72, "nearest_O's_metals": "Zn at 1.88 Å (3 O), Zn at 2.05 Å (4 O), Zn at 2.14 Å (4 O)", "Bader_charge_e": 0.49}], "trapped_electrons": {"of_the_highest_filled_level": "Zn with 3 O has 12% (and gains 0.32 e), Zn with 3 O has 11% (and gains 0.46 e), In with 4 O has 7% (and gains 0.26 e)", "closest_of_those_metals": "Zn–In at 2.70 Å, against 2.85 in the perfect film"}}, "end_over_the_start_eV": {"r²SCAN": 0.96, "HSE06": 0.86, "DD-PBE0": 0.87, "HISS": 0.98, "HSE06, relaxed": 0.85}, "barrier_eV": {"r²SCAN": 1.45, "HSE06": 1.42, "DD-PBE0": 1.43, "HISS": 1.45, "HSE06, relaxed": 1.42}, "barrier's_range_across_methods": {"eV": 0.03, "percent_of_their_mean": 2}, "zero-point_change_eV": -0.03, "rates": {"100 °C": {"prefactor_THz": 1600.0, "log10_of_the_rate_per_second": {"r²SCAN": -4.4, "HSE06": -4.0, "DD-PBE0": -4.1, "HISS": -4.4, "HSE06, relaxed": -4.0}, "range_in_decades": 0.4, "H's_rate_over_D's": 3.9}, "250 °C": {"prefactor_THz": 760.0, "log10_of_the_rate_per_second": {"r²SCAN": 0.9, "HSE06": 1.2, "DD-PBE0": 1.1, "HISS": 0.9, "HSE06, relaxed": 1.2}, "range_in_decades": 0.3, "H's_rate_over_D's": 2.3}, "400 °C": {"prefactor_THz": 570.0, "log10_of_the_rate_per_second": {"r²SCAN": 3.9, "HSE06": 4.1, "DD-PBE0": 4.1, "HISS": 3.9, "HSE06, relaxed": 4.1}, "range_in_decades": 0.2, "H's_rate_over_D's": 1.9}}}]}], "note_on_the_runs": "A run of rough relaxations has up to four, with the time of all and the steps of the longest.", "run_times": ["rough r²SCAN relaxations of a search, in our DFT code, 9 runs (150 atoms): 185 to 419 s each on 8 vCPUs (AMD EPYC).", "rough r²SCAN bands, with their saddles and descents, in our DFT code, 37 runs (150 atoms): 74 to 4,480 s each on 8 vCPUs (AMD EPYC, Intel Xeon).", "rough r²SCAN relaxations of a search, in our DFT code, 26 runs (150 atoms): 404 to 3,048 s each on 4 vCPUs (AMD EPYC, Intel Xeon).", "rough r²SCAN bands, with their saddles and descents, in our DFT code, 12 runs (150 atoms): 166 to 7,482 s each on 4 vCPUs (AMD EPYC, Intel Xeon).", "r²SCAN saddle search and single point, in our DFT code, 4 runs (150 atoms): 136 to 259 s each on 8 vCPUs (AMD EPYC).", "single points in HSE06, DD-PBE0, HISS, with the search for lower states, in our DFT code, 6 runs (150 atoms): 39 to 90 s each on one H100.", "HSE06 saddle search and single point, in our DFT code, 3 runs (150 atoms): 24 to 29 s each on one H100.", "r²SCAN relaxation and single point, in our DFT code, 3 runs (150 atoms): 132 to 141 s each on 8 vCPUs (AMD EPYC).", "HSE06 relaxation and single point, in our DFT code, 3 runs (150 atoms): 22 to 29 s each on one H100.", "the whole cell's rough r²SCAN force constants, by finite differences, in our DFT code, 5 runs (150 atoms): 143 to 168 s each on one H100.", "single points in r²SCAN, HSE06, DD-PBE0, HISS, with the search for lower states, in our DFT code, 2 runs (150 atoms): 38 to 43 s each on one H100."]}